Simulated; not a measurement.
{"formula": "La4Ni2Hg3", "space_group": "P2/m", "property": "plasma frequency and Fermi velocity", "method": {"name": "r²SCAN", "program": "The DFT code and BoltzTraP2 26.3.1", "known_error": "In our tests on 28 metals, its plasma frequencies missed the measured ones by 13% in the median and were mostly too high, most of all in the magnets Fe and FeSn, at 1.7 and 2.6 times the measured."}, "notes": ["BoltzTraP2 interpolated the bands from 1845 irreducible k-points. The sums over the Fermi surface are at 300 K, without spin–orbit coupling. The plasma frequency is Drude's, unscreened. All electrons are taken to have one mean free path λ, which isn't calculated. Correlations that make electrons heavier are left out."], "values": {"plasma_frequency_eV": 3.35, "rms_fermi_velocity_1e5_m_per_s": 3.99, "resistivity_times_mean_free_path_1e-16_ohm_m2": 18.6, "lowest_plasma_frequency_eV": 2.78, "highest_plasma_frequency_eV": 3.91, "resistivity_times_mean_free_path_along_best_axis_1e-16_ohm_m2": 14.2, "resistivity_times_mean_free_path_along_worst_axis_1e-16_ohm_m2": 24.8}, "structure": {"cell": {"a": 7.651, "b": 3.804, "c": 8.256, "beta": 107.73}, "sites": [["La", "2m", 0.0871, 0, 0.717], ["La", "2m", 0.3942, 0, 0.1945], ["Ni", "2n", 0.3452, 0.5, 0.8974], ["Hg", "1b", 0, 0.5, 0], ["Hg", "2n", 0.2998, 0.5, 0.5071]], "relaxed_in": "r²SCAN", "starting_structure": "a guess, made by putting other elements into another crystal's structure, and relaxing or resizing it with learned potentials"}, "ground_state": {"method": "r²SCAN", "program": "dft", "energy_above_hull_meV_per_atom": 0, "magnetic_order": "none"}, "notes_on_the_results": {"notes": ["The plasma frequency is 3.91 eV along b, 3.25 at 3° from the normal to the ab plane and 2.78 at 3° from a, with a root mean square of 3.35. On their own k-mesh, these sums have 0.68 states per eV and atom at the Fermi level.", "The resistivity times λ is 14.2 × 10⁻¹⁶ Ω m² along b, 19.9 at 10° from the normal to the ab plane and 24.8 at 10° from a, with a harmonic mean of 18.6."]}, "run_times": {"this_property": ["r²SCAN single point with band energies, 8 runs (9 atoms, 192 k-points): from 12 s (bands at 100 k-points) to 66 s (bands at 922 k-points) on 16 vCPUs (Intel Xeon), summing to 5.3 min.", "BoltzTraP2, band interpolation and Boltzmann transport, 4 runs (9 atoms, 9 bands): from 2 s (100 irreducible k-points) to 14 s (1,845 irreducible k-points) on 4 vCPUs (AMD EPYC), summing to 22 s.", "Together these used 86 vCPU-minutes."]}}